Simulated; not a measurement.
{"formula": "RaTlBi", "space_group": "P3m1", "property": "band gap", "method": {"name": "HSE06, without phonons or spin–orbit coupling, but for the values that name the coupling", "program": "dft", "known_error": "In our tests on 56 compounds of Tl, Pb or Bi, HSE06 without spin–orbit coupling missed the measured gap by 0.5 eV on average, and was usually too wide."}, "notes": ["HSE06's band edges were sought on its k-mesh, at points where the ground state's bands lie at or near their edges, and where its own levels pointed to a narrower gap. So a place that symmetry doesn't fix is usually taken from those bands, and is only rough.", "The change that spin–orbit coupling makes to the gap is from HSE06 made self-consistent with it.", "The gap with the coupling is the one to compare with measurement.", "In our tests on 16 gaps under 4 eV, HSE06 with the coupling was 0.2 eV narrower than measured on average, and it can be 1 eV narrower in an ionic crystal.", "Coordinates of k are in the reciprocal axes of the conventional cell.", "The remaining notes are on the crystal's structure and ground state.", "Nearly all the compounds of Ra from which the hull is built are copies of like elements' compounds, so a missing competing phase is likelier than usual.", "The ground state's two gaps alone don't show whether spin–orbit coupling has inverted the bands."], "caution": "Some of these results are doubtful; see the notes after them.", "values": {"band_gap_eV": 0.87, "gap_type": "indirect", "valence_top_at": "near k = (0.21, 0.04, 0.19)", "conduction_bottom_at": "near k = (0.09, 0.09, 0.5)", "least_direct_gap_eV": 1.0, "least_direct_gap_at": "near k = (0.22, 0.01, 0.2)", "band_gap_with_spin_orbit_eV": 0.19, "least_direct_gap_with_spin_orbit_eV": 0.28}, "structure": {"cell": {"a": 5.065, "c": 5.377}, "sites": [["Ra", "1a", 0, 0, 0], ["Tl", "1b", "1/3", "2/3", 0.3718], ["Bi", "1c", "2/3", "1/3", 0.602]], "relaxed_in": "r²SCAN+rVV10", "starting_structure": "a guess, made by putting other elements into another crystal's structure, with its cell estimated from like compounds, by learned potentials and a fit to DFT's volumes"}, "ground_state": {"method": "r²SCAN+rVV10", "program": "dft", "energy_above_hull_meV_per_atom": 0, "band_gap_eV": 0.78, "band_gap_with_spin_orbit_eV": 0.18, "magnetic_order": "none"}, "notes_on_the_results": {"notes": ["In so narrow a gap the coupling may have inverted the bands, which this calculation doesn't check."]}, "run_times": {"this_property": ["HSE06 single point with band energies (3 atoms, 135 k-points, bands at 6 k-points): 22 s on 16 vCPUs (Intel Xeon).", "HSE06+SOC single point with band energies, 5 runs (3 atoms, 135 k-points): from 43 min (bands at 5 k-points) to 72 min (bands at 20 k-points) on 32 vCPUs (Intel Xeon), summing to 4.9 h.", "Together these used 158 vCPU-hours."]}}